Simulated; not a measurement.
{"material": "P6₃/mcm Ti₅Si₃(10-10) on Fm-3m PbTe(110)", "family": "metals on semiconductors and insulators", "design": {"substrate": "PbTe", "film": "Ti5Si3", "fit": 1}, "method": "One abrupt interface between two stoichiometric slabs in vacuum, at 0 K, with the film strained to the substrate. Indices are on the axes of each space group's standard setting. Each crystal was relaxed beforehand in r²SCAN+rVV10 in VASP. The learned potential PET-MAD ranked its faces and endings, and with D3 chose the arrangement, and but for magnetic metals and some other magnets set the film's thinning and inner displacements and each slab's far face, which DFT holds as they are. r²SCAN+rVV10 in our DFT code (PAW, 480 eV, dipole correction) relaxed up to 6 Å on each side of the interface, and the same atoms of each slab alone, for up to three pairs of endings. The values are those of the pair with the highest work of separation less the cost of its two cuts, which is the potential's less what the bare slabs gain in DFT. Band edges are those of the unstrained bulk crystals in HSE06, plus any spin–orbit shift, lined up by the atoms' potentials in each slab's middle, and followed to the interface along any field there. The spin–orbit shifts of PbTe are HSE06's own, on that build. They're how far the whole zone's edges move, against the mean potential, when the coupling is turned on.", "check_against_measurements": {"summary": "The barriers were compared with published measurements on 249 pairs, whatever face was measured and with a pair's two barriers related by its measured gap, and were 0.45 eV off for electrons and 0.53 for holes (root mean square), with the largest misses on wide gaps. Their differences between two substrates under one metal beat predicting none, though for electrons only narrowly without the gaps of over 5 eV, but those between two metals on one substrate didn't: they were 0.44 eV off against 0.38, though 70% of those measured at 0.2 eV or more had the right sign. The works were compared with those of 62 pairs, mostly from liquid drops on ceramics or glass and then raised by 28% (the median by which the solid metals' calculated surface energies exceed their liquids' measured surface tensions), and were 0.76 J/m² too high on average, most of all on nitrides, SiC and diamond, and their differences were worse than predicting none (1.04 against 0.54 J/m²). The dipole is unchecked. Where two metals' barriers were calculated to differ by 0.65 eV or more, the measured difference was typically a third of that, so a ranking of metals is the calculation's, and may not hold in real contacts. The 25 electron barriers that were calculated at 0.6 eV or less, with 1.5 eV or more for holes, were 0.5 eV too low on average. About a fifth of the library was added after this comparison: most of its magnets, ordered alloys and semimetals, every crystal of over 24 atoms, and those with Pr, Nd or a noble gas. Eleven electron barriers with those metals, seven of them Cr's, were then 0.77 eV off, or 0.43 without Cr on BN, which was 2.2 eV too low. Three more were stopped unfinished.", "properties": {"electron barrier": {"bar": "missed, with an error in a change of substrate of 0.63 eV, against a bar of 0.40 and 1.31 for predicting no change", "least_change_taken_as_resolved": "0.65 eV"}, "hole barrier": {"bar": "missed, with an error in a change of substrate of 0.80 eV, against a bar of 0.40 and 1.71 for predicting no change", "least_change_taken_as_resolved": "0.8 eV"}}, "failed": {"a barrier's change between two metals on one substrate": "an error of 0.44 eV, against a bar of 0.40 and 0.38 for predicting no change", "work of separation": "an error in a change of 1.04 J/m², against a bar of 0.45 and 0.54 for predicting no change"}}, "known_limit": "Against measurements of liquid metals on crystals with a gap, this method's works of separation did worse than predicting no change. They are those of ideal, clean faces, and can be many times the measured ones, above all on diamond, SiC and nitrides. Our DFT code often warns that a k-mesh, which is shifted off Γ, lacks the crystal's symmetry. For 107 bulk crystals with that warning, the HSE06 gaps were within 0.1 eV of VASP's. Its effect on the slabs is untested.", "warnings": ["Nothing tests how far the two crystals would react in time, or whether this interface could be grown. Other faces, endings or oxygen contents can give very different values."], "caution": "Some of these results are doubtful; see the notes after them.", "substrate": {"formula": "PbTe", "space_group": "Fm-3m", "lattice_lengths_A": [6.508, 6.508, 6.508], "face": "(110)", "cells_in_the_ending": 1, "outer_planes_before_relaxing": "PbTe, PbTe at 2.3 Å", "on_the_relaxed_bare_face": "each element's outermost atom lies at a depth of 0.0 Å for Te and 0.2 Å for Pb", "hse06_gap_eV": 0.2, "r2scan_rvv10_gap_without_spin_orbit_coupling_eV": 1.03, "spin_orbit_coupling_included": true, "bare_ionisation_energy_eV": 4.73, "bare_electron_affinity_eV": 4.53}, "film": {"formula": "Ti5Si3", "space_group": "P6_3/mcm", "lattice_lengths_A": [7.44, 7.44, 5.104], "face": "(10-10)", "cells_in_the_ending": 1, "outer_planes_before_relaxing": "Ti₂, Ti₂ at 0.5 Å, Si₂ at 0.9 Å, Si₂ at 2.3 Å", "on_the_relaxed_bare_face": "each element's outermost atom lies at a depth of 0.0 Å for Ti and 0.3 Å for Si", "note": "The lattice lengths are the unstrained crystal's, and the bare levels the strained film's.", "bare_work_function_eV": 3.74}, "fit": "3 cells of Ti₅Si₃(10-10) on 4 of PbTe(110), with [1-213] along [1-10], in 119.8 Å² and 176 atoms; the film is strained by +4.1% and +1.0% in the plane and −1.1% along its normal", "values": {"electron_barrier_eV": null, "hole_barrier_eV": null, "work_of_separation_J_per_m2": 1.89, "shortest_distance_across_A": 2.62, "interface_dipole_eV": null}, "standard_errors": {"electron_barrier_eV": null, "hole_barrier_eV": null, "interface_dipole_eV": null}, "definitions": {"electron_barrier_eV": "The substrate's conduction edge less the Fermi level.", "hole_barrier_eV": "The Fermi level less the substrate's valence edge.", "work_of_separation_J_per_m2": "The energy to part the interface into two relaxed slabs, with the film still strained.", "shortest_distance_across_A": "The shortest distance between an atom of the substrate and one of the film.", "interface_dipole_eV": "How far joining raises the film's levels against the substrate's, from where a common vacuum level puts them.", "standard_errors": "Rough allowances for tied endings, a field in a slab, charge in r²SCAN's bands or a semimetal's gap on the k-mesh. They aren't statistical, and leave out the method's own error."}, "search": ["the learned potential PET-MAD, with D3's dispersion, relaxed 30 placings of 3 pairs of endings, and has a work of separation of 1.94 J/m² for this one", "PbTe ends, before relaxing and in one cell of its face, in PbTe, PbTe at 2.3 Å", "Ti₅Si₃ ends, before relaxing and in one cell of its face, in Ti₂, Ti₂ at 0.5 Å, Si₂ at 0.9 Å, Si₂ at 2.3 Å"], "other_endings": null, "bonding": "shortest distance across 2.62 Å (Ti–Pb, the film's atom first); contacts within 1.17 times their covalent radii and 0.7 Å of both atoms' shortest: Ti–Pb 8.3 per nm² at 2.62–3.34 Å, Ti–Te 8.3 per nm² at 2.70–2.93 Å, Si–Pb 1.7 per nm² at 2.75–2.86 Å", "structure": {"cell_A": [[9.203, 0.0, 0.0], [0.0, 13.016, 0.0], [0.0, 0.0, 48.0]], "symbols": "Pb Te Pb Te Pb Te Pb Te Pb Te Pb Te Pb Te Pb Te Pb Te Pb Te Pb Te Pb Te Pb Te Pb Te Pb Te Pb Te Pb Te Pb Te Pb Te Pb Te Pb Te Pb Te Pb Te Pb Te Pb Te Pb Te Pb Te Pb Te Pb Te Pb Te Pb Te Pb Te Pb Te Pb Te Pb Te Pb Te Pb Te Pb Te Pb Te Pb Te Ti Ti Si Si Ti Ti Ti Ti Si Si Si Si Ti Ti Ti Ti Ti Ti Si Si Ti Ti Ti Ti Si Si Si Si Ti Ti Ti Ti Ti Ti Si Si Ti Ti Ti Ti Si Si Si Si Ti Ti Ti Ti Ti Ti Si Si Ti Ti Ti Ti Si Si Si Si Ti Ti Ti Ti Ti Ti Si Si Ti Ti Ti Ti Si Si Si Si Ti Ti Ti Ti Ti Ti Si Si Ti Ti Ti Ti Si Si Si Si Ti Ti Ti Ti", "substrate_atoms": 80, "positions_from_the_learned_potential_A": [[2.3, 3.42, 7.13], [2.3, 6.44, 6.95], [9.2, 13.01, 9.06], [9.2, 3.23, 9.18], [2.3, 3.25, 11.59], [2.3, 6.51, 11.59], [0.0, 6.51, 13.89], [0.0, 3.25, 13.89], [2.3, 3.25, 16.19], [2.3, 0.0, 16.19], [0.0, 0.0, 18.49], [0.0, 3.25, 18.49], [2.3, 3.25, 20.8], [2.3, 6.51, 20.8], [0.0, 0.0, 23.1], [0.0, 3.25, 23.1], [2.34, 3.15, 25.34], [2.33, 0.06, 25.3], [0.35, 0.11, 28.18], [0.35, 4.0, 27.83], [2.3, 9.92, 7.13], [2.3, 12.95, 6.95], [9.2, 6.51, 9.06], [9.2, 9.74, 9.18], [2.3, 9.76, 11.59], [2.3, 13.02, 11.59], [0.0, 13.02, 13.89], [0.0, 9.76, 13.89], [2.3, 9.76, 16.19], [2.3, 6.51, 16.19], [0.0, 6.51, 18.49], [0.0, 9.76, 18.49], [2.3, 9.76, 20.8], [2.3, 13.02, 20.8], [0.0, 6.51, 23.1], [0.0, 9.76, 23.1], [2.33, 9.63, 25.49], [2.26, 6.58, 25.17], [7.1, 6.42, 28.16], [8.83, 9.91, 28.12], [6.9, 3.42, 7.13], [6.9, 6.44, 6.95], [4.6, 13.01, 9.06], [4.6, 3.23, 9.18], [6.9, 3.25, 11.59], [6.9, 6.51, 11.59], [4.6, 6.51, 13.89], [4.6, 3.25, 13.89], [6.9, 3.25, 16.19], [6.9, 0.0, 16.19], [4.6, 0.0, 18.49], [4.6, 3.25, 18.49], [6.9, 3.25, 20.8], [6.9, 6.51, 20.8], [4.6, 0.0, 23.1], [4.6, 3.25, 23.1], [6.95, 3.15, 25.24], [6.92, 12.98, 25.26], [4.35, 12.58, 28.13], [5.56, 2.59, 28.17], [6.9, 9.92, 7.13], [6.9, 12.95, 6.95], [4.6, 6.51, 9.06], [4.6, 9.74, 9.18], [6.9, 9.76, 11.59], [6.9, 13.02, 11.59], [4.6, 13.02, 13.89], [4.6, 9.76, 13.89], [6.9, 9.76, 16.19], [6.9, 6.51, 16.19], [4.6, 6.51, 18.49], [4.6, 9.76, 18.49], [6.9, 9.76, 20.8], [6.9, 13.02, 20.8], [4.6, 6.51, 23.1], [4.6, 9.76, 23.1], [6.88, 9.84, 25.35], [6.9, 6.44, 25.24], [3.34, 5.08, 27.85], [4.46, 8.75, 27.8], [3.45, 4.05, 40.99], [4.63, 12.98, 40.99], [5.54, 2.58, 41.05], [2.54, 1.43, 41.05], [7.11, 1.46, 39.47], [0.97, 2.54, 39.46], [2.5, 12.85, 38.94], [4.04, 2.0, 38.94], [5.14, 12.61, 38.58], [2.94, 4.4, 38.58], [6.02, 2.23, 37.2], [2.06, 1.77, 37.2], [5.57, 10.68, 36.83], [7.11, 12.85, 36.83], [4.03, 0.39, 36.31], [4.05, 3.61, 36.31], [6.37, 1.97, 34.72], [1.71, 2.03, 34.73], [2.4, 4.77, 34.72], [5.67, 12.24, 34.73], [4.03, 3.6, 33.15], [4.03, 0.38, 33.15], [8.64, 1.99, 32.61], [0.94, 4.18, 32.57], [2.08, 1.78, 32.26], [6.0, 2.25, 32.23], [2.93, 4.4, 30.85], [5.16, 12.64, 30.87], [2.5, 12.86, 30.57], [4.01, 2.0, 30.48], [0.95, 2.53, 30.08], [7.13, 1.43, 30.07], [6.52, 8.39, 40.99], [7.7, 4.3, 40.99], [8.61, 6.92, 41.05], [5.61, 5.77, 41.05], [0.97, 5.8, 39.47], [4.04, 6.88, 39.46], [5.57, 4.17, 38.94], [7.11, 6.34, 38.94], [8.21, 3.94, 38.58], [6.01, 8.74, 38.58], [9.09, 6.57, 37.2], [5.13, 6.11, 37.2], [8.64, 2.0, 36.83], [0.97, 4.17, 36.83], [7.1, 4.72, 36.31], [7.12, 7.95, 36.31], [0.25, 6.32, 34.74], [4.76, 6.35, 34.74], [5.47, 9.11, 34.72], [8.74, 3.56, 34.72], [7.15, 7.96, 33.2], [7.07, 4.72, 33.2], [2.5, 6.34, 32.59], [4.07, 8.5, 32.55], [5.07, 6.05, 32.28], [9.13, 6.62, 32.28], [6.09, 8.78, 30.87], [8.13, 3.91, 30.89], [5.55, 4.2, 30.48], [7.1, 6.34, 30.8], [4.16, 6.93, 30.02], [0.87, 5.76, 30.03], [0.38, 12.73, 40.99], [1.57, 8.64, 40.99], [2.47, 11.25, 41.05], [8.68, 10.11, 41.05], [4.04, 10.14, 39.47], [7.1, 11.22, 39.46], [8.64, 8.51, 38.94], [0.97, 10.68, 38.94], [2.07, 8.27, 38.58], [9.07, 0.06, 38.58], [2.95, 10.91, 37.2], [8.2, 10.45, 37.2], [2.51, 6.34, 36.83], [4.04, 8.51, 36.83], [0.96, 9.06, 36.31], [0.98, 12.29, 36.31], [3.31, 10.65, 34.73], [7.85, 10.7, 34.72], [8.55, 0.44, 34.73], [2.61, 7.91, 34.71], [1.01, 12.29, 33.18], [0.99, 9.07, 33.14], [5.59, 10.69, 32.6], [7.11, 12.85, 32.61], [8.24, 10.45, 32.22], [2.95, 10.91, 32.26], [9.09, 0.0, 30.93], [2.07, 8.26, 30.78], [8.67, 8.49, 30.5], [1.03, 10.67, 30.48], [7.15, 11.21, 30.03], [4.06, 10.15, 30.08]], "relaxed_positions_A": [[2.3, 3.42, 7.13], [2.3, 6.44, 6.95], [9.2, 13.01, 9.06], [9.2, 3.23, 9.18], [2.3, 3.25, 11.59], [2.3, 6.51, 11.59], [0.0, 6.51, 13.89], [0.0, 3.25, 13.89], [2.3, 3.25, 16.19], [2.3, 0.0, 16.19], [0.0, 0.0, 18.49], [0.0, 3.25, 18.49], [2.3, 3.25, 20.8], [2.3, 6.51, 20.8], [0.0, 0.0, 23.1], [0.0, 3.25, 23.1], [2.34, 3.15, 25.3], [2.31, 0.03, 25.35], [0.4, 0.1, 28.24], [0.44, 4.03, 27.83], [2.3, 9.92, 7.13], [2.3, 12.95, 6.95], [9.2, 6.51, 9.06], [9.2, 9.74, 9.18], [2.3, 9.76, 11.59], [2.3, 13.02, 11.59], [0.0, 13.02, 13.89], [0.0, 9.76, 13.89], [2.3, 9.76, 16.19], [2.3, 6.51, 16.19], [0.0, 6.51, 18.49], [0.0, 9.76, 18.49], [2.3, 9.76, 20.8], [2.3, 13.02, 20.8], [0.0, 6.51, 23.1], [0.0, 9.76, 23.1], [2.36, 9.68, 25.4], [2.25, 6.6, 25.16], [7.06, 6.48, 28.2], [8.77, 9.94, 28.07], [6.9, 3.42, 7.13], [6.9, 6.44, 6.95], [4.6, 13.01, 9.06], [4.6, 3.23, 9.18], [6.9, 3.25, 11.59], [6.9, 6.51, 11.59], [4.6, 6.51, 13.89], [4.6, 3.25, 13.89], [6.9, 3.25, 16.19], [6.9, 0.0, 16.19], [4.6, 0.0, 18.49], [4.6, 3.25, 18.49], [6.9, 3.25, 20.8], [6.9, 6.51, 20.8], [4.6, 0.0, 23.1], [4.6, 3.25, 23.1], [6.92, 3.11, 25.18], [6.91, 12.97, 25.28], [4.21, 12.65, 28.16], [5.61, 2.58, 28.16], [6.9, 9.92, 7.13], [6.9, 12.95, 6.95], [4.6, 6.51, 9.06], [4.6, 9.74, 9.18], [6.9, 9.76, 11.59], [6.9, 13.02, 11.59], [4.6, 13.02, 13.89], [4.6, 9.76, 13.89], [6.9, 9.76, 16.19], [6.9, 6.51, 16.19], [4.6, 6.51, 18.49], [4.6, 9.76, 18.49], [6.9, 9.76, 20.8], [6.9, 13.02, 20.8], [4.6, 6.51, 23.1], [4.6, 9.76, 23.1], [6.88, 9.84, 25.27], [6.91, 6.44, 25.32], [3.32, 5.2, 27.77], [4.44, 8.78, 27.77], [3.46, 4.04, 41.03], [4.64, 12.97, 41.03], [5.55, 2.57, 41.09], [2.55, 1.43, 41.09], [7.12, 1.45, 39.51], [0.98, 2.53, 39.5], [2.51, 12.84, 38.98], [4.05, 1.99, 38.98], [5.15, 12.61, 38.62], [2.95, 4.4, 38.62], [6.03, 2.23, 37.24], [2.07, 1.76, 37.24], [5.58, 10.67, 36.87], [7.12, 12.84, 36.87], [4.04, 0.38, 36.35], [4.06, 3.61, 36.35], [6.39, 1.96, 34.74], [1.71, 2.03, 34.75], [2.42, 4.76, 34.74], [5.67, 12.23, 34.75], [4.05, 3.6, 33.18], [4.05, 0.37, 33.16], [8.67, 1.96, 32.62], [0.95, 4.18, 32.58], [2.11, 1.79, 32.28], [6.02, 2.27, 32.24], [2.97, 4.39, 30.85], [5.17, 12.65, 30.85], [2.5, 12.86, 30.62], [4.03, 2.01, 30.45], [0.98, 2.54, 30.09], [7.14, 1.4, 30.07], [6.53, 8.38, 41.03], [7.71, 4.3, 41.03], [8.62, 6.91, 41.09], [5.62, 5.77, 41.09], [0.98, 5.79, 39.51], [4.05, 6.87, 39.5], [5.58, 4.17, 38.98], [7.12, 6.33, 38.98], [8.22, 3.93, 38.62], [6.02, 8.74, 38.62], [9.1, 6.56, 37.24], [5.14, 6.1, 37.24], [8.65, 1.99, 36.87], [0.98, 4.16, 36.87], [7.11, 4.72, 36.35], [7.13, 7.95, 36.35], [0.28, 6.31, 34.76], [4.76, 6.36, 34.75], [5.49, 9.1, 34.74], [8.75, 3.56, 34.75], [7.15, 7.95, 33.2], [7.09, 4.73, 33.22], [2.52, 6.33, 32.59], [4.08, 8.5, 32.56], [5.08, 6.03, 32.28], [9.16, 6.64, 32.29], [6.11, 8.77, 30.86], [8.12, 3.9, 30.9], [5.58, 4.2, 30.41], [7.12, 6.34, 30.82], [4.1, 6.93, 30.02], [0.93, 5.77, 30.03], [0.39, 12.72, 41.03], [1.58, 8.63, 41.03], [2.48, 11.25, 41.09], [8.69, 10.11, 41.09], [4.05, 10.13, 39.51], [7.12, 11.21, 39.5], [8.65, 8.5, 38.98], [0.98, 10.67, 38.98], [2.08, 8.27, 38.62], [9.09, 0.06, 38.62], [2.96, 10.9, 37.24], [8.21, 10.44, 37.24], [2.52, 6.33, 36.87], [4.05, 8.5, 36.87], [0.97, 9.06, 36.35], [0.99, 12.28, 36.35], [3.33, 10.64, 34.75], [7.85, 10.7, 34.73], [8.56, 0.43, 34.76], [2.62, 7.91, 34.74], [1.02, 12.29, 33.2], [1.0, 9.07, 33.17], [5.58, 10.7, 32.6], [7.11, 12.84, 32.62], [8.25, 10.43, 32.22], [2.93, 10.89, 32.27], [9.08, -0.05, 30.93], [2.03, 8.24, 30.82], [8.67, 8.49, 30.41], [1.04, 10.65, 30.41], [7.17, 11.23, 30.02], [4.07, 10.14, 30.07]], "largest_force_eV_per_A": 0.029}, "notes_on_the_results": {"warnings": ["Spin–orbit coupling may close or invert PbTe's gap, so its edges may be out by a few tenths of an eV.", "The joined cell has rearranged, moving an atom of Pb in PbTe by 2.2 Å, and another search could end elsewhere.", "The comparison with measurements had no search of the whole zone, and took every spin–orbit shift from r²SCAN, so it doesn't test how the edges of PbTe are found here."], "why_null": "Values of electron_barrier_eV, hole_barrier_eV, interface_dipole_eV and other_endings that aren't known to be sound are left out."}, "run_times": ["structure search with the learned potential PET-MAD and D3 (176 atoms): 328 s on 16 vCPUs (AMD EPYC).", "r²SCAN+rVV10 potentials and edges of a bulk crystal in our DFT code (2 atoms): 8 s on 16 vCPUs (Intel Xeon).", "HSE06 band edges of a bulk crystal in our DFT code (2 atoms): 7 s on 16 vCPUs (AMD EPYC).", "r²SCAN+rVV10 relaxation of a slab in our DFT code, 7 runs (80 to 176 atoms): 105 to 850 s each on 16 vCPUs (Intel Xeon).", "r²SCAN+rVV10 single point of a slab in our DFT code, 3 runs (176 atoms): 356 to 444 s each on 60 vCPUs (AMD EPYC, Intel Xeon).", "r²SCAN+rVV10 single point of a slab in our DFT code, 4 runs (80 to 96 atoms): 66 to 300 s each on 16 vCPUs (Intel Xeon).", "HSE06 band edges of PbTe, at listed points and over the zone, in our DFT code (2 atoms): 8 s on 16 vCPUs (AMD EPYC).", "HSE06 band edges of PbTe over the zone, without and with spin–orbit coupling, each started from r²SCAN, in our DFT code (2 atoms): 23 s on 16 vCPUs (Intel Xeon)."]}